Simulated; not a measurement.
{"material": "amorphous Si₆₁Al₃₉ oxynitride with 28% N", "family": "silicate, aluminate and oxynitride glasses", "design": {"Al": 39, "Mg": 0, "Sr": 0, "La": 0, "Y": 0, "Sc": 0, "Ta": 0, "Ti": 0, "nitrogen": 28}, "nominal_atomic_percent": {"Si": 23.61, "Al": 15.1, "O": 44.13, "N": 17.16}, "method": "One small cell of this glass, which a learned potential quenched from the melt. r²SCAN in the DFT code relaxed the atoms without spin, in a cell whose volume the potential had set, and HSE06 was run on the result. A gap lies between a cell's highest filled and lowest empty levels at Γ, so tail and defect states count. The formation energy is from the elements' crystals and O₂ and N₂ molecules, with no correction. The quench is many orders of magnitude faster than any real melt's, and the glass has no hydrogen or pores, so a deposited film may be denser or lighter. This composition may crystallise, unmix or lose nitrogen when it is really melted.", "check_against_measurements": "None of these values has been checked against measurements.", "atoms_in_the_cell": {"Al": 12, "N": 14, "O": 35, "Si": 19}, "shows_crystalline_order": false, "formation_energy_ev_per_atom": -2.382, "r2scan_gap_ev": 3.843, "hse06_gap_ev": 4.804, "relaxation": {"converged": true, "steps": 6, "energy_change_ev": -0.079, "largest_force_left_ev_per_angstrom": 0.033}, "structure_from_the_learned_potential": {"cubic_cell_side_angstrom": 9.977, "positions_angstrom": {"Al": [[7.198, 5.385, 2.187], [4.432, 2.355, 9.115], [2.482, 3.263, 2.918], [4.797, 1.172, 4.118], [2.679, 0.552, 2.333], [9.018, 3.775, 9.457], [4.158, 8.147, 6.265], [4.72, 8.45, 3.674], [7.342, 3.419, 4.164], [1.605, 5.006, 6.023], [6.241, 8.425, 8.641], [7.312, 1.583, 8.631]], "N": [[8.945, 4.881, 7.806], [7.177, 9.928, 1.502], [7.354, 9.807, 8.102], [1.402, 9.438, 1.458], [7.584, 7.124, 1.714], [4.507, 0.082, 2.483], [3.673, 3.783, 9.942], [1.562, 0.116, 3.839], [4.711, 7.808, 7.9], [2.639, 1.856, 8.723], [2.166, 8.234, 8.942], [4.106, 9.65, 5.114], [9.708, 7.782, 7.246], [7.809, 7.321, 8.823]], "O": [[3.563, 3.011, 6.511], [9.087, 8.839, 3.188], [8.329, 5.083, 0.502], [5.696, 4.918, 1.434], [0.064, 7.24, 0.342], [0.938, 3.57, 3.556], [8.765, 2.445, 7.982], [5.45, 1.272, 0.04], [7.416, 6.56, 6.175], [7.075, 2.32, 2.832], [8.57, 4.58, 3.107], [3.778, 6.467, 0.294], [7.97, 2.301, 0.266], [1.028, 3.354, 6.738], [8.414, 3.162, 5.499], [5.801, 2.387, 5.1], [9.445, 1.222, 2.292], [5.072, 8.711, 0.153], [1.917, 6.08, 7.322], [6.458, 5.068, 4.051], [2.777, 5.324, 4.766], [6.461, 8.501, 3.673], [3.428, 7.4, 3.102], [9.807, 9.571, 9.251], [5.565, 4.711, 6.415], [0.978, 6.119, 2.979], [5.763, 2.485, 7.849], [0.04, 5.313, 5.274], [1.854, 0.898, 6.365], [2.274, 8.336, 6.16], [2.282, 2.157, 1.507], [5.006, 7.055, 5.182], [3.178, 4.864, 2.306], [0.729, 3.578, 9.884], [3.472, 2.171, 3.731]], "Si": [[5.191, 3.149, 6.423], [7.945, 1.496, 1.737], [2.248, 2.227, 7.149], [0.074, 4.91, 3.69], [2.365, 9.821, 5.255], [2.166, 2.911, 0.014], [7.596, 8.58, 2.55], [8.532, 6.443, 7.373], [8.744, 8.847, 8.268], [2.586, 6.078, 3.346], [0.926, 8.641, 0.104], [3.795, 7.759, 9.305], [8.495, 6.719, 0.367], [1.443, 7.601, 7.459], [0.308, 9.84, 2.73], [5.509, 0.05, 1.118], [4.2, 5.034, 0.927], [6.121, 5.897, 5.431], [9.231, 3.529, 6.817]]}}, "structure_relaxed_by_dft": {"cubic_cell_side_angstrom": 9.977, "positions_angstrom": {"Al": [[7.199, 5.39, 2.178], [4.435, 2.392, 9.122], [2.488, 3.249, 2.918], [4.804, 1.191, 4.107], [2.667, 0.504, 2.302], [9.034, 3.781, 9.453], [4.17, 8.153, 6.256], [4.708, 8.456, 3.657], [7.364, 3.416, 4.164], [1.623, 5.004, 6.028], [6.233, 8.43, 8.626], [7.333, 1.59, 8.609]], "N": [[8.971, 4.895, 7.813], [7.169, 9.929, 1.502], [7.339, 9.811, 8.099], [1.396, 9.399, 1.458], [7.586, 7.127, 1.711], [4.5, 0.085, 2.479], [3.656, 3.817, 9.937], [1.564, 0.118, 3.829], [4.714, 7.775, 7.888], [2.643, 1.852, 8.736], [2.149, 8.234, 8.927], [4.112, 9.66, 5.111], [9.707, 7.798, 7.251], [7.809, 7.33, 8.816]], "O": [[3.587, 2.965, 6.516], [9.076, 8.83, 3.181], [8.312, 5.081, 0.5], [5.685, 4.938, 1.44], [0.059, 7.215, 0.353], [0.941, 3.566, 3.533], [8.795, 2.463, 7.981], [5.429, 1.311, 0.069], [7.412, 6.536, 6.178], [7.096, 2.335, 2.816], [8.572, 4.593, 3.111], [3.799, 6.505, 0.312], [7.967, 2.298, 0.251], [1.05, 3.353, 6.741], [8.415, 3.152, 5.51], [5.827, 2.377, 5.108], [9.45, 1.202, 2.256], [5.054, 8.744, 0.13], [1.902, 6.076, 7.334], [6.453, 5.057, 4.063], [2.776, 5.341, 4.775], [6.449, 8.505, 3.674], [3.415, 7.407, 3.096], [9.766, 9.552, 9.291], [5.56, 4.7, 6.429], [0.966, 6.137, 3.024], [5.774, 2.488, 7.853], [0.044, 5.264, 5.294], [1.863, 0.885, 6.369], [2.284, 8.325, 6.141], [2.315, 2.139, 1.504], [5.006, 7.046, 5.179], [3.155, 4.873, 2.306], [0.726, 3.578, 9.919], [3.493, 2.213, 3.776]], "Si": [[5.203, 3.136, 6.419], [7.953, 1.49, 1.718], [2.256, 2.211, 7.157], [0.08, 4.906, 3.698], [2.365, 9.825, 5.24], [2.164, 2.912, 0.016], [7.588, 8.578, 2.552], [8.535, 6.448, 7.371], [8.727, 8.851, 8.278], [2.572, 6.089, 3.356], [0.912, 8.616, 0.098], [3.782, 7.763, 9.284], [8.491, 6.712, 0.362], [1.438, 7.599, 7.444], [0.302, 9.819, 2.732], [5.501, 0.069, 1.111], [4.186, 5.054, 0.939], [6.111, 5.883, 5.438], [9.24, 3.557, 6.807]]}}, "run_times": ["a learned potential's quench at 7 K/ps in LAMMPS, 4 melts to a run, 4 runs (398 to 400 atoms): 4,285 to 5,918 s each on 4 vCPUs (AMD EPYC).", "a learned potential's quench of 6 small cells in LAMMPS (80 atoms): 211 s on 4 vCPUs (AMD EPYC).", "r²SCAN relaxation, 6 runs (80 to 83 atoms): 22 to 47 s each on 16 vCPUs (Intel Xeon).", "r²SCAN single point, 6 runs (80 to 83 atoms): 5 to 13 s each on 16 vCPUs (AMD EPYC, Intel Xeon).", "HSE06 single point, 6 runs (80 to 83 atoms): 12 to 34 s each on 16 vCPUs (Intel Xeon)."]}